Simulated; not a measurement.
{"material": "Cmce Ba₅Sb₄(100) on Pn-3m SiC₂N₄(100)", "family": "junctions of semiconductors and insulators", "design": {"substrate": "SiC2N4", "film": "Ba5Sb4", "fit": 1}, "method": "One abrupt interface between two stoichiometric slabs in vacuum, at 0 K, with the film strained to the substrate. Indices are on the axes of each space group's standard setting. Each crystal was relaxed beforehand in r²SCAN+rVV10 in VASP. The learned potential PET-MAD ranked its faces and endings, and with D3 chose the arrangement, and but for magnetic metals and some other magnets set the film's thinning and inner displacements and each slab's far face, which DFT holds as they are. r²SCAN+rVV10 in our DFT code (PAW, 480 eV, dipole correction) relaxed up to 6 Å on each side of the interface, and the same atoms of each slab alone, for up to three pairs of endings. The values are those of the pair with the highest work of separation less the cost of its two cuts, which is the potential's less what the bare slabs gain in DFT. That pair's bare substrate is then looked up in a table, made once beforehand, of the slabs that this library's calculations relaxed for the same cut of that face. The lowest in the same cell and on the same k-mesh is taken, unless one on another mesh, or in a smaller cell that tiles this one, is clearly lower. Any with more paired anions is passed over. The table's slab is run as it stands, in this cell and on this k-mesh, and here it's 0.83 J/m² lower than the search's own. So the work of separation, the substrate's bare levels and the dipole are that slab's. The bare film is the search's own, and may not be its lowest. The field that carries the joined cell's band edges to the interface is still fitted with the search's own slab. Band edges are those of the unstrained bulk crystals in HSE06, plus any spin–orbit shift, lined up by the atoms' potentials in each slab's middle, and followed to the interface along any field there. The spin–orbit shifts of Ba₅Sb₄ are from r²SCAN in VASP.", "check_against_measurements": {"summary": "The valence offsets were compared with published measurements on 103 pairs, whatever face was measured, and the conduction offsets on 40, many of them derived from measured gaps. They were 0.91 and 0.93 eV off (root mean square). Half of the valence offsets were within 0.38 eV, but 19 missed by over 1 eV, and the worst by 3.9 eV. Sorted afterwards, those with a face that is said to be made neutral by a partly filled plane, or with a warning of a field, did no better than predicting no change, and those with a gap of over 6 eV were about 1.2 eV off. The work and the dipole are unchecked. About a fifth of the library was added after this comparison: most of its magnets, ordered alloys and semimetals, every crystal of over 24 atoms, and those with Pr, Nd or a noble gas.", "properties": {"valence offset": {"bar": "missed, with a mean error in a change of 0.92 eV, against a bar of 0.35 and 1.76 for predicting no change", "least_change_taken_as_resolved": "0.95 eV"}, "conduction offset": {"bar": "missed, with a mean error in a change of 0.70 eV, against a bar of 0.35 and 1.42 for predicting no change", "least_change_taken_as_resolved": "0.95 eV"}}}, "known_limit": "Our DFT code often warns that a k-mesh, which is shifted off Γ, lacks the crystal's symmetry. For 107 bulk crystals with that warning, the HSE06 gaps were within 0.1 eV of VASP's. Its effect on the slabs is untested.", "warnings": ["Nothing tests how far the two crystals would react in time, or whether this interface could be grown. Other faces, endings or oxygen contents can give very different values."], "caution": "Some of these results are doubtful; see the notes after them.", "substrate": {"formula": "SiC2N4", "space_group": "Pn-3m", "lattice_lengths_A": [6.639, 6.639, 6.639], "face": "(100)", "cells_in_the_ending": 1, "outer_planes_before_relaxing": "N, C at 0.7 Å, N at 1.4 Å, Si at 2.4 Å (the cut goes through a plane of N₂, and leaves it partly filled, with N)", "on_the_relaxed_bare_face": "each element's outermost atom lies at a depth of 0.0 Å for N, 0.0 Å for C and 0.8 Å for Si", "hse06_gap_eV": 5.56, "r2scan_rvv10_gap_without_spin_orbit_coupling_eV": 4.79, "spin_orbit_coupling_included": false, "bare_ionisation_energy_eV": 7.43, "bare_electron_affinity_eV": 1.87}, "film": {"formula": "Ba5Sb4", "space_group": "Cmce", "lattice_lengths_A": [17.812, 9.064, 9.107], "face": "(100)", "cells_in_the_ending": 1, "outer_planes_before_relaxing": "Sb₂, Ba₄ at 0.9 Å", "on_the_relaxed_bare_face": "each element's outermost atom lies at a depth of 0.0 Å for Sb and 0.8 Å for Ba", "note": "The lattice lengths are the unstrained crystal's, and the bare levels the strained film's.", "hse06_gap_eV": 0.7, "r2scan_rvv10_gap_without_spin_orbit_coupling_eV": 0.46, "spin_orbit_coupling_included": true, "bare_ionisation_energy_eV": 4.53, "bare_electron_affinity_eV": 3.83}, "fit": "1 cell of Ba₅Sb₄(100) on 2 of SiC₂N₄(100), with [010] along [011], in 88.2 Å² and 138 atoms; the film is strained by +3.6% and +3.1% in the plane and −1.6% along its normal", "values": {"valence_offset_eV": 2.63, "conduction_offset_eV": -2.24, "work_of_separation_J_per_m2": 1.03, "shortest_distance_across_A": 2.47, "interface_dipole_eV": -0.27, "alignment": "straddling (type I), with the lower conduction edge in Ba₅Sb₄ and the higher valence edge in Ba₅Sb₄"}, "standard_errors": {}, "definitions": {"valence_offset_eV": "The film's valence edge less the substrate's.", "conduction_offset_eV": "The film's conduction edge less the substrate's.", "work_of_separation_J_per_m2": "The energy to part the interface into two relaxed slabs, with the film still strained.", "shortest_distance_across_A": "The shortest distance between an atom of the substrate and one of the film.", "interface_dipole_eV": "How far joining raises the film's levels against the substrate's, from where a common vacuum level puts them."}, "search": ["the learned potential PET-MAD, with D3's dispersion, relaxed 32 placings, and has a work of separation of 1.85 J/m² for this one, against its own bare slabs", "SiC₂N₄ ends, before relaxing and in one cell of its face, in N, C at 0.7 Å, N at 1.4 Å, Si at 2.4 Å (the cut goes through a plane of N₂, and leaves it partly filled, with N)", "Ba₅Sb₄ ends, before relaxing and in one cell of its face, in Sb₂, Ba₄ at 0.9 Å"], "other_endings": [], "bonding": "shortest distance across 2.47 Å (Sb–Si, the film's atom first); contacts within 1.17 times their covalent radii and 0.7 Å of both atoms' shortest: Sb–Si 2.3 per nm² at 2.47–2.50 Å, Ba–N 9.1 per nm² at 2.65–3.11 Å, Ba–C 3.4 per nm² at 2.84–3.35 Å", "structure": {"cell_A": [[6.639, 6.639, 0.0], [-6.639, 6.639, 0.0], [0.0, 0.0, 57.6]], "symbols": "N C N Si N N C C N N Si N N C C N N Si N N C C N N Si N N C C N N Si N N C C N N Si N C N N C N Si N N C C N N Si N N C C N N Si N N C C N N Si N N C C N N Si N N C C N N Si N C N Sb Sb Ba Ba Ba Ba Ba Ba Sb Sb Sb Sb Ba Ba Ba Ba Sb Sb Sb Sb Ba Ba Ba Ba Ba Ba Sb Sb Sb Sb Ba Ba Ba Ba Sb Sb Sb Sb Ba Ba Ba Ba Ba Ba Sb Sb Sb Sb Ba Ba Ba Ba Sb Sb", "substrate_atoms": 84, "positions_from_the_learned_potential_A": [[-0.39, 6.99, 6.97], [-0.68, 7.79, 7.79], [-0.92, 8.73, 8.65], [-2.16, 9.02, 9.6], [-3.49, 8.05, 9.84], [-2.28, 10.46, 10.46], [-4.54, 7.9, 10.43], [-1.53, 11.42, 10.61], [1.06, 1.09, 10.98], [5.75, 5.76, 10.79], [-6.58, 6.68, 11.86], [-0.97, 7.61, 12.79], [0.97, 5.67, 12.79], [-1.66, 8.3, 13.49], [1.66, 4.98, 13.49], [-2.35, 8.99, 14.18], [2.35, 4.29, 14.18], [3.32, 3.32, 15.15], [2.35, 2.35, 16.11], [4.29, 4.29, 16.11], [1.66, 1.66, 16.81], [4.98, 4.98, 16.81], [0.97, 0.97, 17.5], [5.67, 5.67, 17.5], [0.0, 0.0, 18.47], [-0.97, 7.61, 19.43], [0.97, 5.67, 19.43], [-1.66, 8.3, 20.13], [1.66, 4.98, 20.13], [-2.35, 8.99, 20.82], [2.35, 4.29, 20.82], [3.49, 3.49, 21.73], [-3.88, 9.28, 23.05], [4.53, 4.64, 22.41], [-4.29, 8.19, 23.35], [5.22, 5.57, 22.73], [-4.64, 7.09, 23.75], [5.91, 6.53, 23.06], [-6.18, 6.52, 24.32], [1.23, 5.43, 24.41], [2.33, 5.49, 25.02], [3.3, 5.43, 25.72], [6.25, 6.99, 6.97], [-0.68, 1.15, 7.79], [-0.92, 2.09, 8.65], [-2.16, 2.38, 9.6], [3.15, 8.05, 9.84], [-2.28, 3.82, 10.46], [2.1, 7.9, 10.43], [-1.53, 4.78, 10.61], [1.06, 7.73, 10.98], [-0.89, 5.76, 10.79], [0.05, 6.68, 11.86], [5.67, 7.61, 12.79], [-5.67, 5.67, 12.79], [-1.66, 1.66, 13.49], [-4.98, 4.98, 13.49], [-2.35, 2.35, 14.18], [-4.29, 4.29, 14.18], [-3.32, 3.32, 15.15], [2.35, 8.99, 16.11], [-2.35, 4.29, 16.11], [1.66, 8.3, 16.81], [-1.66, 4.98, 16.81], [0.97, 7.61, 17.5], [-0.97, 5.67, 17.5], [0.0, 6.64, 18.47], [5.67, 7.61, 19.43], [-5.67, 5.67, 19.43], [-1.66, 1.66, 20.13], [-4.98, 4.98, 20.13], [-2.35, 2.35, 20.82], [-4.29, 4.29, 20.82], [3.25, 9.89, 21.74], [2.23, 8.88, 22.64], [-2.46, 4.14, 22.85], [1.21, 8.27, 22.82], [-1.98, 4.98, 23.53], [0.19, 7.64, 23.04], [-1.54, 5.82, 24.32], [-0.02, 6.64, 24.43], [0.65, 11.47, 24.71], [1.72, 11.03, 25.19], [-3.9, 4.03, 25.71], [0.05, 1.03, 50.62], [0.05, 7.66, 50.63], [-3.27, 6.85, 49.77], [-0.76, 10.98, 49.76], [3.37, 8.47, 49.76], [0.86, 4.34, 49.76], [0.05, 1.02, 47.21], [0.05, 7.66, 47.21], [1.91, 10.98, 47.33], [-1.81, 4.35, 47.33], [3.37, 5.8, 47.32], [-3.27, 9.52, 47.32], [3.33, 8.76, 44.71], [1.15, 4.3, 44.72], [-3.24, 6.56, 44.72], [-1.05, 11.02, 44.71], [0.05, 1.02, 43.79], [0.05, 7.66, 43.79], [3.37, 4.34, 41.99], [-3.27, 4.34, 41.99], [0.09, 9.88, 41.06], [-4.37, 7.7, 41.06], [0.01, 5.44, 41.06], [4.47, 7.62, 41.06], [3.37, 4.34, 38.51], [-3.27, 4.34, 38.51], [-1.42, 7.67, 38.51], [1.52, 7.65, 38.51], [0.06, 2.49, 38.51], [0.04, 12.83, 38.51], [0.01, 5.44, 35.95], [4.47, 7.62, 35.96], [0.08, 9.88, 35.96], [-4.37, 7.7, 35.95], [3.37, 4.34, 35.03], [-3.27, 4.34, 35.03], [0.05, 1.02, 33.23], [0.05, 7.66, 33.23], [-3.23, 6.56, 32.3], [-1.05, 11.02, 32.3], [3.33, 8.76, 32.3], [1.15, 4.3, 32.3], [0.13, 0.95, 29.8], [-0.03, 7.75, 29.86], [1.92, 10.98, 29.75], [-1.81, 4.32, 29.69], [3.36, 5.85, 29.83], [-3.28, 9.57, 29.72], [3.35, 8.51, 27.1], [1.03, 4.42, 27.33], [-3.2, 6.46, 26.68], [-1.15, 11.12, 26.94], [0.06, 1.14, 26.46], [-0.02, 7.8, 26.63]], "relaxed_positions_A": [[-0.39, 6.99, 6.97], [-0.68, 7.79, 7.79], [-0.92, 8.73, 8.65], [-2.16, 9.02, 9.6], [-3.49, 8.05, 9.84], [-2.28, 10.46, 10.46], [-4.54, 7.9, 10.43], [-1.53, 11.42, 10.61], [1.06, 1.09, 10.98], [5.75, 5.76, 10.79], [-6.58, 6.68, 11.86], [-0.97, 7.61, 12.79], [0.97, 5.67, 12.79], [-1.66, 8.3, 13.49], [1.66, 4.98, 13.49], [-2.35, 8.99, 14.18], [2.35, 4.29, 14.18], [3.32, 3.32, 15.15], [2.35, 2.35, 16.11], [4.29, 4.29, 16.11], [1.66, 1.66, 16.81], [4.98, 4.98, 16.81], [0.97, 0.97, 17.5], [5.67, 5.67, 17.5], [0.0, 0.0, 18.47], [-0.97, 7.61, 19.43], [0.97, 5.67, 19.43], [-1.66, 8.3, 20.13], [1.66, 4.98, 20.13], [-2.35, 8.99, 20.82], [2.35, 4.29, 20.82], [3.5, 3.5, 21.76], [-3.83, 9.31, 23.07], [4.56, 4.66, 22.36], [-4.3, 8.22, 23.31], [5.19, 5.6, 22.76], [-4.72, 7.12, 23.62], [5.83, 6.56, 23.15], [-6.19, 6.55, 24.33], [1.24, 5.4, 24.48], [2.33, 5.55, 25.05], [3.31, 5.62, 25.76], [6.25, 6.99, 6.97], [-0.68, 1.15, 7.79], [-0.92, 2.09, 8.65], [-2.16, 2.38, 9.6], [3.15, 8.05, 9.84], [-2.28, 3.82, 10.46], [2.1, 7.9, 10.43], [-1.53, 4.78, 10.61], [1.06, 7.73, 10.98], [-0.89, 5.76, 10.79], [0.05, 6.68, 11.86], [5.67, 7.61, 12.79], [-5.67, 5.67, 12.79], [-1.66, 1.66, 13.49], [-4.98, 4.98, 13.49], [-2.35, 2.35, 14.18], [-4.29, 4.29, 14.18], [-3.32, 3.32, 15.15], [2.35, 8.99, 16.11], [-2.35, 4.29, 16.11], [1.66, 8.3, 16.81], [-1.66, 4.98, 16.81], [0.97, 7.61, 17.5], [-0.97, 5.67, 17.5], [0.0, 6.64, 18.47], [5.67, 7.61, 19.43], [-5.67, 5.67, 19.43], [-1.66, 1.66, 20.13], [-4.98, 4.98, 20.13], [-2.35, 2.35, 20.82], [-4.29, 4.29, 20.82], [3.21, 9.85, 21.76], [2.15, 8.82, 22.55], [-2.52, 4.04, 22.92], [1.15, 8.18, 22.78], [-2.01, 4.88, 23.59], [0.16, 7.52, 23.03], [-1.53, 5.71, 24.35], [-0.04, 6.58, 24.47], [0.65, 11.5, 24.68], [1.7, 11.04, 25.19], [-3.95, 3.99, 25.72], [0.05, 1.01, 50.65], [0.05, 7.65, 50.65], [-3.27, 6.84, 49.79], [-0.76, 10.97, 49.79], [3.37, 8.46, 49.79], [0.86, 4.33, 49.79], [0.05, 1.01, 47.24], [0.05, 7.65, 47.24], [1.91, 10.97, 47.35], [-1.82, 4.33, 47.36], [3.37, 5.79, 47.35], [-3.27, 9.51, 47.35], [3.33, 8.75, 44.74], [1.15, 4.28, 44.74], [-3.24, 6.55, 44.75], [-1.05, 11.01, 44.74], [0.05, 1.01, 43.81], [0.05, 7.65, 43.82], [3.37, 4.33, 42.02], [-3.27, 4.33, 42.02], [0.09, 9.87, 41.09], [-4.37, 7.69, 41.09], [0.01, 5.43, 41.09], [4.47, 7.61, 41.09], [3.37, 4.33, 38.54], [-3.27, 4.33, 38.54], [-1.42, 7.66, 38.54], [1.52, 7.64, 38.54], [0.06, 2.48, 38.53], [0.04, 12.82, 38.54], [0.01, 5.43, 35.98], [4.47, 7.6, 35.98], [0.08, 9.87, 35.99], [-4.37, 7.69, 35.98], [3.37, 4.33, 35.05], [-3.27, 4.33, 35.06], [0.05, 1.01, 33.26], [0.05, 7.65, 33.25], [-3.23, 6.55, 32.33], [-1.05, 11.01, 32.33], [3.33, 8.75, 32.33], [1.15, 4.29, 32.33], [0.1, 0.96, 29.83], [-0.01, 7.75, 29.88], [1.91, 10.96, 29.78], [-1.81, 4.29, 29.7], [3.37, 5.85, 29.85], [-3.29, 9.57, 29.71], [3.36, 8.41, 27.01], [1.03, 4.43, 27.32], [-3.2, 6.34, 26.9], [-1.16, 11.13, 26.94], [0.12, 1.17, 26.46], [-0.08, 7.82, 26.6]], "largest_force_eV_per_A": 0.044}, "notes_on_the_results": {"warnings": ["SiC₂N₄'s bare levels, and so the dipole, are those of its partly filled plane, and may be far from a real surface's. So may the line-up, where the crystals hardly bond.", "The joined cell has rearranged, moving an atom of N in SiC₂N₄ by 2.4 Å, and another search could end elsewhere.", "Alone, the slab of SiC₂N₄ has rearranged, moving an atom of N by 3.6 Å. Its bare levels are that slab's, and the work is measured against it.", "In the joined cell, through much of the slab of SiC₂N₄, some distances between neighbours have changed by about 1.0 Å beyond any strain, so it may no longer have the structure that is named.", "The method joins the film to the table's slab again only where under 0.5 J/m² of work is left, so this joined cell is the search's own, and may not be the lowest. A lower one would have a higher work, and could have another line-up and dipole.", "The comparison with measurements had each search's own bare slabs and joined cell, so it doesn't test a work that is found this way."]}, "run_times": ["structure search with the learned potential PET-MAD and D3 (138 atoms): 686 s on 16 vCPUs (AMD EPYC).", "r²SCAN+rVV10 potentials and edges of a bulk crystal in our DFT code, 2 runs (14 to 18 atoms): 5 to 13 s each on 16 vCPUs (AMD EPYC).", "HSE06 band edges of a bulk crystal in our DFT code, 2 runs (14 to 18 atoms): 7 to 25 s each on 16 vCPUs (AMD EPYC).", "r²SCAN+rVV10 relaxation of a slab in our DFT code, 4 runs (54 to 138 atoms): 96 to 625 s each on 16 vCPUs (Intel Xeon).", "r²SCAN+rVV10 single point of a slab in our DFT code, 3 runs (54 to 138 atoms): 27 to 139 s each on 16 vCPUs (Intel Xeon).", "r²SCAN+rVV10 single point of the table's slab in our DFT code (84 atoms): 33 s on 16 vCPUs (Intel Xeon).", "HSE06 band edges of SiC₂N₄, at listed points and over the zone, in our DFT code (14 atoms): 13 s on 16 vCPUs (AMD EPYC).", "HSE06 band edges of Ba₅Sb₄, at listed points and over the zone, in our DFT code (18 atoms): 44 s on 16 vCPUs (Intel Xeon)."]}